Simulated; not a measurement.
{"property": "nucleation of a metal on a surface: a small cluster, flat against heaped", "metal": "Mg", "atoms": 4, "substrate": "β-Si₃N₄(10-10) with 4.5 NH₂ and 4.5 NH per nm²", "series": ["Mg clusters on β-Si₃N₄(10-10) with 4.5 NH₂ and 4.5 NH per nm², by the number of atoms", "Clusters of 4 atoms on β-Si₃N₄(10-10) with 4.5 NH₂ and 4.5 NH per nm², by the metal", "Clusters of 4 Mg atoms, by the substrate"], "slab": "The slab was cut from the bulk crystal, with six planes of Si. Its lowest layers are held at the bulk's places, and their cut bonds are capped with H. Its top was annealed with the learned potential PET-MAD-S 1.6, and r²SCAN+rVV10 then chose among several forms. Its cell has 120 atoms.", "method": "Plane-wave PAW DFT, with a dipole correction, a 2×2 k-mesh and 0.03 eV of Gaussian smearing, from which the energies are extrapolated to none. r²SCAN+rVV10 (cutoff 510 eV) chose the structures. PBEsol (510 eV) and rev-vdW-DF2 (510 eV) relaxed those again wherever they give a value, with no wider search. All are on r²SCAN+rVV10's lattice. HSE06+D3(BJ) (510 eV) gives single points on r²SCAN+rVV10's structures. In the DFT code each final energy had a search for lower electronic states with collinear spins, which doesn't try every magnetic order. There is no spin–orbit, zero-point or thermal term, and no vibrations were calculated. The free atom is in each method's lowest state, which needn't be the real atom's.", "search": "The learned potentials PET-MAD-S v1.6.0 and PET-OMat-S v1.0.0 (with D3) and a third one relaxed 470 random, grown and altered starts, and any that split or came within 4.3 Å of its periodic image was dropped. r²SCAN+rVV10 at 450 eV on a 1×1 k-mesh shifted off Γ began to relax 18 of their low structures, and went on with 6, of which 3 had the full settings. A potential also chose some of the relaxations' steps, but every structure here ends on DFT's own forces (at most 0.06 eV/Å, or 0.08 in the other relaxed methods).", "definitions": "A cluster is heaped if an atom sits on top of others, or stands over 1.2 Å above one and clearly further from the slab, so an upright one counts. Any other is called flat, and can be tilted, puckered or even three-dimensional. Either may be a saddle. One under which a bond of the slab has parted counts apart, as reacted. Reactions, alloying and defects weren't searched for. But for their difference, the energies are of the lower of flat and heaped, and a positive binding is a gain.", "known_errors": "This method missed our own marks against measurements. In r²SCAN+rVV10, dimers' binding on metals had a median error of 47% (0.09 eV; always guessing the measured median gives 34%), too strong in 6 of 14, with the right sign in 10 of 11 changes over 0.1 eV. Lone atoms' binding, nearly all on metals, had a median error of 26% (0.53 eV; always guessing the measured median gives 15%), too strong in 21 of 26, with the right sign in 48 of 62 changes over 0.1 eV. Whether the flat cluster of six is the lower gave the observed wetting in 50 of 59 pairs, and wrongly said 'wets' in 9 and 'does not wet' in 0, while guessing that metals alone are wetted gets 50. No nitride, silica or passivated face was among these. A search of twice the effort from another seed, on 25 random pairs of this sort, ended over 0.1 eV lower for 8 of 129 structures and as much higher for 1 (by at most 1.2 eV, or 11% of that one's binding against free atoms). It found 6 forms that the first hadn't, and missed 3. With a denser mesh (and a metal one layer thicker) or a wider sheet, the binding per atom of 12 clusters of four against free atoms moved by at most 0.09 eV (2%). Heaped less flat moved by at most 0.11 eV (10% of its mean size), but for one case whose new search missed the lowest heap, by 2.0 eV.", "doubts": ["Some of these results are doubtful; see the notes after them."], "note": "Its flat form's atoms differ in height by 0.9 Å, so that form isn't a level layer.", "energies_eV": {"heaped less flat, for the whole cluster (positive if flat is lower)": {"r²SCAN+rVV10": -0.18, "HSE06+D3(BJ)": -0.34}, "binding per atom, against lone adatoms": {"r²SCAN+rVV10": 0.53, "PBEsol": 0.54, "rev-vdW-DF2": 0.37, "HSE06+D3(BJ)": 0.35}, "binding of the last atom, against a lone adatom": {"r²SCAN+rVV10": 0.97, "PBEsol": 1.04, "rev-vdW-DF2": 0.69}, "energy per atom over the bulk metal": {"r²SCAN+rVV10": 0.93, "PBEsol": 0.92, "rev-vdW-DF2": 0.73}, "binding per atom, against free atoms": {"r²SCAN+rVV10": 0.89, "PBEsol": 0.8, "rev-vdW-DF2": 0.64, "HSE06+D3(BJ)": 0.86}, "binding against two clusters, of 2 and 2 atoms": {"r²SCAN+rVV10": 1.56, "PBEsol": 1.58, "rev-vdW-DF2": 1.13, "HSE06+D3(BJ)": 0.99}}, "agreement_on_the_sign": {"heaped less flat, for the whole cluster (positive if flat is lower)": "all 2 methods agree", "binding per atom, against lone adatoms": "all 4 methods agree"}, "changes_of_form": ["In PBEsol the flat cluster became heaped.", "In rev-vdW-DF2 the flat cluster became heaped."], "structures_in_r²SCAN+rVV10": {"surface_cell_ang": [[11.56, 0.0], [-1.57, 11.45]], "flat": {"shape": "three-dimensional", "raised_atoms": 0, "distances_between_neighbours_ang": [2.94, 2.95, 2.95, 2.96, 3.08], "each_atom's_nearest_in_the_slab_ang": ["N 2.18, N 2.18", "N 2.17, N 2.19", "H 3.18, H 3.35", "H 3.21"], "heights_over_the_clean_slab's_highest_atom_but_H_ang": [0.84, 0.84, 1.69, 1.69], "largest_move_of_a_slab_atom_but_H_ang": 0.26, "bader_charge_e": 0.63, "atoms'_Hirshfeld_moments_muB": [-0.1, -0.1, 0.0, 0.0], "moment_of_the_cell_muB": 0.0, "highest_filled_and_lowest_empty_level_on_the_mesh_from_the_vacuum_eV": [-2.94, -2.58], "binding_within_the_cluster_lifted_off_and_frozen_eV": 0.96, "binding_of_that_frozen_cluster_to_the_slab_eV": 2.41, "distance_to_its_periodic_image_ang": 8.9, "atoms_from_its_middle_ang": ["Mg 1.57 1.78 -0.42", "Mg -1.56 -1.78 -0.43", "Mg -1.16 1.02 0.43", "Mg 1.15 -1.01 0.43"], "nearest_slab_atoms_ang": ["N -3.56 -1.97 -1.24", "N 1.48 3.79 -1.24", "N 3.58 1.95 -1.24", "N -1.42 -3.81 -1.24", "H 4.09 1.12 -0.92", "H 0.59 4.19 -0.93", "H -0.57 -4.25 -0.87", "H 2.20 4.38 -0.82", "H 4.08 2.74 -0.82", "H -4.00 -2.85 -0.97", "H -4.19 -1.25 -0.89", "H -2.18 -4.42 -0.95", "N -1.83 -2.13 -3.43", "H -0.09 -0.14 -2.53", "H -2.13 1.64 -2.54", "H 1.96 -1.94 -2.54", "Si -3.47 -1.79 -3.01", "Si -1.27 -3.71 -3.00", "Si 1.54 3.95 -3.00", "Si 3.73 2.03 -3.00"]}, "heaped": {"shape": "three-dimensional", "raised_atoms": 1, "distances_between_neighbours_ang": [2.93, 2.93, 2.94, 3.13, 3.15, 3.19], "each_atom's_nearest_in_the_slab_ang": ["N 2.16, N 2.18", "H 3.10, H 3.16, H 3.35", "H 3.07, H 3.29, H 3.31", "N 4.80"], "heights_over_the_clean_slab's_highest_atom_but_H_ang": [0.86, 1.67, 1.72, 3.8], "largest_move_of_a_slab_atom_but_H_ang": 0.23, "bader_charge_e": 0.29, "atoms'_Hirshfeld_moments_muB": [0.0, 0.0, 0.0, 0.0], "moment_of_the_cell_muB": 0.0, "highest_filled_and_lowest_empty_level_on_the_mesh_from_the_vacuum_eV": [-3.72, -2.62], "binding_within_the_cluster_lifted_off_and_frozen_eV": 1.71, "binding_of_that_frozen_cluster_to_the_slab_eV": 1.83, "distance_to_its_periodic_image_ang": 8.7, "atoms_from_its_middle_ang": ["Mg 1.00 1.29 -1.15", "Mg 0.51 -1.71 -0.34", "Mg -1.78 0.13 -0.29", "Mg 0.28 0.29 1.79"], "nearest_slab_atoms_ang": ["N 2.98 1.51 -1.98", "N 0.80 3.29 -1.99", "H 1.50 3.87 -1.54", "H 3.41 2.35 -1.59", "H -0.11 3.69 -1.71", "H 3.60 0.74 -1.69", "H -3.59 -2.09 -1.39", "H -1.32 -3.96 -1.44", "H 1.39 -2.44 -3.29", "H -0.67 -0.64 -3.29", "H -2.66 1.11 -3.33", "Si 3.09 1.59 -3.75"]}}, "states_in_HSE06+D3(BJ)": {"flat": {"moment_of_the_cell_muB": 2.0, "highest_filled_and_lowest_empty_level_on_the_mesh_from_the_vacuum_eV": [-2.84, -2.49]}, "heaped": {"moment_of_the_cell_muB": 0.0, "highest_filled_and_lowest_empty_level_on_the_mesh_from_the_vacuum_eV": [-3.85, -2.42]}, "clean slab": {"band_edges_from_the_vacuum_on_a_2x2_mesh_through_Gamma_eV": [-5.44, -0.76]}, "D3's_part_of_heaped_less_flat_which_can_jump_with_coordination_eV": 0.24}, "lone_adatom": {"binding_against_the_free_atom_eV": {"r²SCAN+rVV10": 0.36, "PBEsol": 0.26, "rev-vdW-DF2": 0.27, "HSE06+D3(BJ)": 0.51}, "in_r²SCAN+rVV10": {"each_atom's_nearest_in_the_slab_ang": ["N 2.32, H 2.56"], "heights_over_the_clean_slab's_highest_atom_but_H_ang": [0.87], "largest_move_of_a_slab_atom_but_H_ang": 0.12, "bader_charge_e": 0.18, "atoms'_Hirshfeld_moments_muB": [0.0], "moment_of_the_cell_muB": 0.0, "highest_filled_and_lowest_empty_level_on_the_mesh_from_the_vacuum_eV": [-3.66, -1.42]}}, "free_atom's_unpaired_electrons": {"r²SCAN+rVV10": 0.0, "PBEsol": 0.0, "rev-vdW-DF2": 0.0, "HSE06+D3(BJ)": 0.0}, "bulk_metal_cohesive_energy_eV": {"r²SCAN+rVV10": 1.82, "PBEsol": 1.72, "rev-vdW-DF2": 1.37}, "clean_slab_in_r²SCAN+rVV10": {"band_edges_from_the_vacuum_on_a_2x2_mesh_through_Gamma_eV": [-4.8, -0.71]}, "other_runs": "Those of the lone adatom, the clean slab and the other references are in this pair's record of two atoms, and each smaller cluster's in its own.", "notes_on_the_results": {"doubts": ["Under the flat cluster, a slab atom over 4.5 Å away moved by 0.8 Å, so its energy may include a change of the surface itself."]}, "run_times": ["relaxations with a learned potential, and not DFT, 5 runs (124 atoms): 2 to 15 s each on one shared H100.", "search for a cluster's structures on the learned potential PET-MAD-S v1.6.0 (124 atoms): 1,672 s on 8 vCPUs (Intel Xeon).", "search for a cluster's structures on the learned potential PET-OMat-S v1.0.0 (124 atoms): 1,073 s on 8 vCPUs (Intel Xeon).", "r²SCAN+rVV10 points of a first look at a cluster, in the DFT code, 7 runs (124 atoms): 11 to 18 s each on one H100.", "r²SCAN+rVV10 points of a first look at a cluster (first steps chosen on PET-MAD-S v1.6.0, corrected to them), in the DFT code, 7 runs (124 atoms): 19 to 22 s each on one H100.", "r²SCAN+rVV10 points of a first look at a cluster (first steps chosen on PET-OMat-S v1.0.0, corrected to them), in the DFT code, 4 runs (124 atoms): 18 to 22 s each on one H100.", "r²SCAN+rVV10 points that relax a cluster (first steps chosen on PET-OMat-S v1.0.0, corrected to them), in the DFT code, 3 runs (124 atoms): 20 to 31 s each on one H100.", "r²SCAN+rVV10 points that relax a cluster, in the DFT code, 2 runs (124 atoms): 11 to 12 s each on one H100.", "r²SCAN+rVV10 points that relax a cluster (first steps chosen on PET-MAD-S v1.6.0, corrected to them), in the DFT code (124 atoms): 36 s on one H100.", "r²SCAN+rVV10 points that relax a cluster, with the search for lower states (first steps chosen on PET-MAD-S v1.6.0, corrected to them), in the DFT code (124 atoms): 45 s on one H100.", "r²SCAN+rVV10 points that relax a cluster, with the search for lower states, in the DFT code, 2 runs (124 atoms): 23 to 32 s each on one H100.", "PBEsol points that relax a cluster, with the search for lower states (first steps chosen on PET-MAD-S v1.6.0, corrected to them), in the DFT code (124 atoms): 66 s on one H100.", "rev-vdW-DF2 points that relax a cluster, with the search for lower states (first steps chosen on PET-MAD-S v1.6.0, corrected to them), in the DFT code (124 atoms): 46 s on one H100.", "HSE06+D3(BJ) single point of a cluster on its slab, with the search for lower states, in the DFT code, 2 runs (124 atoms): 38 to 67 s each on one H100.", "r²SCAN+rVV10 single points of a cluster lifted off its slab, with the search for lower states, in the DFT code, 2 runs (4 atoms): 10 to 12 s each on one H100.", "PBEsol points that relax a cluster, with the search for lower states, in the DFT code (124 atoms): 22 s on one H100.", "rev-vdW-DF2 points that relax a cluster, with the search for lower states, in the DFT code (124 atoms): 25 s on one H100."]}